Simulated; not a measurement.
{"reaction": "Ru(C2H5)Cp(CO)2 + SiCl(OSiH3)3 → RuCpCl(CO)2 + Si(OSiH3)3(CH2CH3)", "site": "SiCl(OSiH3)3 stands for a chloride. The surface is silica.", "what": "Exchange. It breaks Ru–C and Si–Cl, and makes Ru–Cl and Si–C.", "abbreviations": {"Cp": "cyclopentadienyl, C5H5"}, "about": "In area-selective deposition, unwanted growth often starts at a few sites or flaws of the surface that should stay bare. This is one first reaction at such a site, of a precursor, a fragment of one, an inhibitor, a co-reactant or a by-product. The second reactant is a small molecule that stands for one site of a surface, and its other groups only cap the bonds that would go on into the solid. It's free in the gas, so it lacks the solid's stiffness, crowding and neighbouring sites, and a cap that bends round and binds can set a value or a trend. Each molecule is taken as a monomer, though some dimerise, as many of Al's do. The entropies and rates are those of two free molecules, so they don't give a chance of sticking to a surface. The reaction was listed by rule, so the same pair may react faster in another way, and its molecules may never have been made. A complex may be held by a cap, and needn't be the lowest. Formulas show which atoms were joined at the start, and no multiple bonds.", "method": {"program": "PySCF 2.15.1, in Gaussian basis sets with density fitting. Elements beyond Kr have scalar-relativistic core potentials, and lighter ones no relativity.", "search": "The learned potential OrbMol-v2 searched each molecule's shapes, conformers and spins. It sought the path from random guesses with the bonds half made, and by drawing the free molecules together, and followed each saddle down on both sides. Isomers of one complex are taken to interconvert freely.", "structures": "The lowest few forms of each molecule and the lowest path's saddles were relaxed in ωB97X-D3(BJ), in def2-TZVP with def2-SVP on C and H. So were that path's intermediates, and the reactants' complex and the deepest one where the potential binds them by over 34 kJ/mol, in one whole spin. That functional also gave the harmonic vibrations (by finite differences), the dipoles, the Mayer bond orders and the Hirshfeld charges, whose free atoms are spherical, spin-restricted Hartree–Fock ones.", "energies": "Single points on those structures in def2-TZVPD, with no counterpoise correction. ωB97M-V is the main method, and each molecule has the spin that is lowest in it. Open shells are unrestricted, and so is a singlet saddle, pair's complex or molecule with a partly filled d shell, where ωB97X-D3(BJ) finds that lower. Those states were tested for stability only in that functional, from which the others start. The d⁰ molecules of Cr, Ru and Os were tested too, unless a doubt says otherwise, but are taken as open shells only where all four functionals prefer that by 8 kJ/mol or more, since exact exchange favours it. Other singlet molecules are restricted and untested. r²SCAN has no exact exchange, and usually puts barriers too low. Spin–orbit coupling is left out, but for the levels of free O, OH and halogen atoms, which are from separate first-order PBE0 runs in our DFT code.", "thermal_terms": "Ideal gases at 1 bar, of rigid rotors with unscaled harmonic vibrations, each in one conformer. The entropy of modes under about 100 cm⁻¹ is damped by Grimme's formula. All the methods share these terms.", "rates": "Transition-state theory from the free reactants over each saddle, with Eckart's tunnelling. That is in series with their meeting, as hard spheres 5 Å across, and with the products' parting, by detailed balance with such a meeting (or for a single product, with its falling apart at kT/h). They're forward rates, in the limit of high pressure, with any complex in a steady state. An error of 10 kJ/mol changes one eightfold at 300 °C. The shared entropies' error can be tenfold too, and isn't in the spread."}, "known_errors": ["Against measurements on small molecules, ωB97M-V missed three of our five marks. Its reaction enthalpies are off by 7 kJ/mol on average (8%) in 27 cases with no transition metal, which passed, and by 20 (24%) in 14 with one, which missed. Its 16 rates of abstraction are off threefold on average, which passed. Its 12 other rates are off twentyfold, and their changes between like cases by 106%, which missed. The worst are its only two of transition metals: Ti(NMe2)4 with NH3 is ten million times too slow, for no known reason, and Fe(CO)4 with H2, which changes spin, 20,000 times too fast. Its 20 activation energies are off by 7 kJ/mol (42%), which missed. In that order CCSD(T), which lacks that Ti case, is off by 6%, 16%, elevenfold, eightfold and 21%. Four more cases have no calculated rate. Nearly all the rates are of silanes and germanes, and none is of Mo, W, Ru, Rh or Ir, nor of an exchange between centres, a silylation, an addition to an oxo or a transfer of O.", "In 47 random cases with a rate, most of them small, a separate search from other random starts gave one over ten times higher in 1 (2%), by 300,000 times, and over ten times lower in 2.", "DFT refines only the potential's lowest saddle for a stage, unless that fails. ", "No site's model was checked against a measurement on a surface. So a small difference between two sites may be chance."], "molecules": {"Ru(C2H5)Cp(CO)2": {"spin": "singlet", "reacting_bonds": ["Ru–C 2.13 Å, order 0.91"], "charges_e": ["Ru +0.33"], "dipole_D": 2.94, "symmetry_number": 1}, "SiCl(OSiH3)3": {"spin": "singlet", "reacting_bonds": ["Si–Cl 2.06 Å, order 1.12"], "charges_e": ["Si +0.57"], "dipole_D": 0.12, "symmetry_number": 3}, "RuCpCl(CO)2": {"spin": "singlet", "reacting_bonds": ["Ru–Cl 2.37 Å, order 0.89"], "charges_e": ["Ru +0.33"], "dipole_D": 5.83, "symmetry_number": 1}, "Si(OSiH3)3(CH2CH3)": {"spin": "singlet", "reacting_bonds": ["Si–C 1.84 Å, order 1.16"], "charges_e": ["Si +0.56"], "dipole_D": 0.24, "symmetry_number": 1}}, "reaction_enthalpy_at_298_K_kJ_mol": {"ωB97M-V": -5.6, "PW6B95-D3(BJ)": -4.4, "PBE0-D3(BJ)": 0.0, "r²SCAN-D4": 8.4, "range": "14.0 kJ/mol, of values near zero", "signs": "differ"}, "of_which_zero_point_kJ_mol": -0.2, "reaction_entropy_at_298_K_J_mol_K": 0.9, "ωB97M-V_reaction_free_energy_at_1_bar_kJ_mol": {"100 °C": -6.2, "200 °C": -6.6, "300 °C": -7.1, "400 °C": -7.7}, "paths": [{"whole_spin": "singlet", "tries": 272, "path": "The lowest found. A lower one may exist.", "stages": [{"imaginary_mode_cm-1": "254i", "enthalpy_over_the_free_reactants_at_298_K_kJ_mol": {"ωB97M-V": 159.8, "PW6B95-D3(BJ)": 152.7, "PBE0-D3(BJ)": 156.3, "r²SCAN-D4": 165.2, "range": "12.5 kJ/mol, 8% of their mean size", "signs": "agree"}, "of_which_zero_point_kJ_mol": 3.4, "entropy_at_298_K_J_mol_K": -234.7, "parting": ["Ru–C 2.19 Å, order 0.72", "Si–Cl 2.46 Å, order 0.56"], "forming": ["Ru–Cl 4.05 Å, order 0.00", "Si–C 2.23 Å, order 0.52"], "other_bonds_between_the_two": ["H–Si 1.88 Å, order 0.21"], "charge_on_the_first_reactants_atoms_e": 0.34, "structure_Å": "Ru 0.00 0.00 0.00; C 2.15 -0.03 0.45; H 2.52 0.95 0.16; H 1.76 -0.15 1.49; C 2.89 -1.22 -0.17; H 2.67 -2.15 0.38; H 2.59 -1.36 -1.22; H 3.98 -1.08 -0.16; C -0.26 -2.09 0.80; H 0.56 -2.66 1.22; C -1.08 -1.19 1.55; H -1.00 -1.01 2.62; C -2.04 -0.62 0.63; H -2.82 0.09 0.89; C -1.78 -1.14 -0.66; H -2.34 -0.91 -1.57; C -0.67 -2.05 -0.56; H -0.24 -2.64 -1.38; C 0.50 0.67 -1.69; O 0.78 1.04 -2.73; C -0.11 1.73 0.74; O -0.22 2.77 1.21; Si 5.97 1.17 1.01; H 6.77 1.24 2.26; H 6.30 2.34 0.16; H 6.33 -0.06 0.27; O 4.36 1.24 1.31; Si 3.43 0.24 2.25; Cl 1.93 -1.43 3.26; O 2.79 1.32 3.27; Si 1.65 1.42 4.46; H 0.30 1.10 3.94; H 1.66 2.84 4.88; H 1.98 0.57 5.62; O 4.61 -0.82 2.61; Si 4.86 -2.30 3.32; H 4.19 -3.38 2.55; H 4.46 -2.32 4.74; H 6.33 -2.50 3.22"}, {"saddle_between": "an intermediate that of the reacting bonds has only the old Ru–C and the new Si–C and the products' complex, by descents on the potential, whose saddle is like this one", "imaginary_mode_cm-1": "98i", "enthalpy_over_the_free_reactants_at_298_K_kJ_mol": {"ωB97M-V": 113.8, "PW6B95-D3(BJ)": 113.1, "PBE0-D3(BJ)": 124.2, "r²SCAN-D4": 130.2, "range": "17.1 kJ/mol, 14% of their mean size", "signs": "agree"}, "of_which_zero_point_kJ_mol": 2.4, "entropy_at_298_K_J_mol_K": -224.4, "parting": ["Ru–C 2.85 Å, order 0.20", "Si–Cl 3.35 Å, order 0.11"], "forming": ["Ru–Cl 3.12 Å, order 0.23", "Si–C 1.88 Å, order 1.02"], "charge_on_the_first_reactants_atoms_e": 0.51, "structure_Å": "Ru 0.00 0.00 0.00; C 2.84 0.03 0.26; H 2.86 0.59 -0.68; H 1.86 0.20 0.78; C 3.18 -1.45 0.08; H 3.15 -1.98 1.04; H 2.50 -1.96 -0.62; H 4.21 -1.55 -0.32; C -0.26 -1.91 1.08; H 0.51 -2.67 1.19; C -0.54 -0.84 2.01; H 0.05 -0.59 2.89; C -1.63 -0.09 1.54; H -2.02 0.81 2.00; C -2.02 -0.65 0.26; H -2.86 -0.32 -0.36; C -1.21 -1.81 0.03; H -1.28 -2.48 -0.83; C 0.54 -0.35 -1.77; O 0.79 -0.65 -2.85; C -0.32 1.87 -0.38; O -0.64 2.92 -0.68; Si 2.88 0.95 4.39; H 3.73 0.44 5.50; H 1.54 0.33 4.55; H 2.82 2.42 4.47; O 3.59 0.42 3.01; Si 3.98 0.88 1.50; Cl 0.93 2.13 2.09; O 5.47 0.26 1.22; Si 6.47 -0.62 2.18; H 6.81 0.10 3.43; H 7.72 -0.87 1.41; H 5.85 -1.92 2.52; O 4.07 2.47 1.30; Si 3.31 3.81 0.73; H 2.68 4.60 1.81; H 2.35 3.46 -0.34; H 4.37 4.64 0.10"}], "lowest_complexes_found": [{"what": "the products' complex", "enthalpy_over_the_free_reactants_at_298_K_kJ_mol": {"ωB97M-V": -39.8, "PW6B95-D3(BJ)": -38.5, "PBE0-D3(BJ)": -32.8, "r²SCAN-D4": -20.6, "range": "19.2 kJ/mol, 58% of their mean size", "signs": "agree"}, "entropy_at_298_K_J_mol_K": -195.2, "parting": ["Ru–C 4.58 Å, order 0.00", "Si–Cl 4.06 Å, order 0.00"], "forming": ["Ru–Cl 2.37 Å, order 0.82", "Si–C 1.84 Å, order 1.16"], "charge_on_the_first_reactants_atoms_e": 0.36}, {"what": "the reactants' complex", "enthalpy_over_the_free_reactants_at_298_K_kJ_mol": {"ωB97M-V": -23.5, "PW6B95-D3(BJ)": -26.7, "PBE0-D3(BJ)": -24.9, "r²SCAN-D4": -21.2, "range": "5.5 kJ/mol, 23% of their mean size", "signs": "agree"}, "entropy_at_298_K_J_mol_K": -199.2, "parting": ["Ru–C 2.13 Å, order 0.92", "Si–Cl 2.04 Å, order 1.17"], "forming": ["Ru–Cl 4.81 Å, order 0.00", "Si–C 4.29 Å, order 0.00"], "charge_on_the_first_reactants_atoms_e": 0.01}, {"what": "an intermediate that of the reacting bonds has only the old Ru–C and the new Si–C", "enthalpy_over_the_free_reactants_at_298_K_kJ_mol": {"ωB97M-V": 101.8, "PW6B95-D3(BJ)": 104.8, "PBE0-D3(BJ)": 115.0, "r²SCAN-D4": 127.9, "range": "26.1 kJ/mol, 23% of their mean size", "signs": "agree"}, "entropy_at_298_K_J_mol_K": -223.4, "parting": ["Ru–C 2.49 Å, order 0.38", "Si–Cl 3.21 Å, order 0.14"], "forming": ["Ru–Cl 3.50 Å, order 0.06", "Si–C 1.89 Å, order 0.99"], "other_bonds_between_the_two": ["H–Cl 2.33 Å, order 0.15"], "charge_on_the_first_reactants_atoms_e": 0.57}]}], "rates": {"°C": [100, 200, 300, 400], "log10_rate_constant_cm3_per_molecule_and_s": {"ωB97M-V": [-41.0, -36.0, -32.7, -30.3], "PW6B95-D3(BJ)": [-40.0, -35.2, -32.1, -29.8], "PBE0-D3(BJ)": [-40.5, -35.6, -32.4, -30.1], "r²SCAN-D4": [-41.7, -36.6, -33.2, -30.8], "range": [1.7, 1.4, 1.1, 1.0]}, "ωB97M-V_log10_chance_per_collision": [-31.3, -26.4, -23.1, -20.8], "ωB97M-V_limited_at_300_°C_by": "a saddle", "ωB97M-V_tunnelling_factor_at_the_highest_saddle": [1.0, 1.0, 1.0, 1.0]}, "run_times": ["search over shapes, conformers and spins, with the learned potential OrbMol-v2, 4 runs (16 to 23 atoms): 50 to 219 s each on 4 vCPUs (AMD EPYC, Intel Xeon).", "ωB97X-D3(BJ) relaxations and vibrations, and single points in four functionals, in PySCF, 2 runs (16 to 22 atoms): 3,258 to 4,046 s each on 8 vCPUs (AMD EPYC, Intel Xeon).", "ωB97X-D3(BJ) relaxations and vibrations, and single points in four functionals, in PySCF, 2 runs (17 to 23 atoms): 846 to 1,590 s each on 16 vCPUs (AMD EPYC, Intel Xeon).", "search for a reaction's path, with the learned potential OrbMol-v2, 2 runs (39 atoms): 3,781 to 4,727 s each on 16 vCPUs (AMD EPYC).", "ωB97X-D3(BJ) saddle search and vibrations, and single points in four functionals, in PySCF, 2 runs (39 atoms): 13,211 to 15,430 s each on 32 vCPUs (AMD EPYC).", "ωB97X-D3(BJ) relaxation of a complex, its vibrations, and single points in four functionals, in PySCF, 3 runs (39 atoms): 15,917 to 23,780 s each on 32 vCPUs (AMD EPYC)."]}